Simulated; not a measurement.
{"formula": "CaRu2O6", "space_group": "Pnma", "property": "effective masses", "method": {"name": "r²SCAN without spin–orbit coupling or phonons, as the bare bands' conductivity masses, averaged over each edge's carriers at 300 K", "program": "The DFT code and BoltzTraP2 26.3.1", "known_error": "We have no test on magnets or on bands as narrow as its holes', whose masses depend strongly on the functional, and whose real carriers often hop as small polarons."}, "notes": ["A carrier's mass is the harmonic mean over directions.", "The distance to the next band is the least at one k-point, among the states within 0.1 eV of the edge.", "The moments are held in their order, which a real crystal may have lost at 300 K. Another order, even of nearly the same energy, can halve or double a heavy mass.", "The remaining notes are on the crystal's structure and ground state.", "r²SCAN can choose the wrong magnetic order, or give one to a crystal that really has none."], "caution": "Some of these results are doubtful; see the notes after them.", "structure": {"cell": {"a": 10.782, "b": 7.309, "c": 5.294}, "sites": [["Ca", "4c", 0.0456, 0.25, 0.0452], ["Ru", "8d", 0.1394, 0.501, 0.5589], ["O", "4c", 0.1446, 0.25, 0.4457], ["O", "4c", 0.3744, 0.25, 0.1733], ["O", "8d", 0.0231, 0.5418, 0.2742], ["O", "8d", 0.2177, 0.0627, 0.8676]], "relaxed_in": "r²SCAN", "starting_structure": "a guess, made by putting other elements into another crystal's structure, and relaxing or resizing it with learned potentials"}, "values": {"electron_mass_mₑ": 1.2, "electron_masses_by_direction_mₑ": {"along b": 0.47, "along c": 6.0, "along a": 8.5}, "electron_density_of_states_mass_mₑ": 4.0, "effective_density_of_conduction_states_at_300_K_per_cm3": 2e+20, "conduction_bottom_at": "Γ", "distance_to_the_next_conduction_band_of_its_spin_eV": 0.0, "hole_mass_mₑ": 3.6, "hole_masses_by_direction_mₑ": {"along b": 2.5, "along a": 3.3, "along c": 8.1}, "hole_density_of_states_mass_mₑ": 3.9, "effective_density_of_valence_states_at_300_K_per_cm3": 2e+20, "valence_top_at": "Γ", "distance_to_the_next_valence_band_of_its_spin_eV": 0.05}, "ground_state": {"method": "r²SCAN", "program": "dft", "energy_above_hull_meV_per_atom": 0, "magnetic_order": "antiferromagnetic"}, "notes_on_the_results": {"notes": ["The gap of these bands, 0.41 eV, is well under HSE06's, 1.43, but HSE06 can overstate the gaps of such compounds, so either may be the nearer.", "The real crystal may be a metal, without these band edges.", "The remaining notes are on the crystal's structure and ground state.", "Without a U, the gap in r²SCAN of a compound with moments on an open d shell can be several times too narrow.", "The ground state leaves out spin–orbit coupling, which is strong on Ru, and can change or remove the moments, and with them the order and any gap."]}, "run_times": {"this_property": ["r²SCAN single point with band energies, 6 runs (36 atoms, 96 k-points, spin-polarised): from 75 s (bands at 36 k-points) to 4.2 min (bands at 320 k-points) on 16 vCPUs (AMD EPYC), summing to 18 min.", "BoltzTraP2, band interpolation and Boltzmann transport (36 atoms, 20 bands, 576 irreducible k-points): 18 s on 4 vCPUs (AMD EPYC).", "Together these used 4.9 vCPU-hours."]}}